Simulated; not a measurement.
{"material": "P6₃mc CuI(10-10) on I4/m Ga₂Te₅(100)", "family": "junctions of semiconductors and insulators", "design": {"substrate": "Ga2Te5", "film": "CuI P6_3mc", "fit": 1}, "method": "One abrupt interface between two stoichiometric slabs in vacuum, at 0 K, with the film strained to the substrate. Indices are on the axes of each space group's standard setting. Each crystal was relaxed beforehand in r²SCAN+rVV10 in VASP. The learned potential PET-MAD ranked its faces and endings, and with D3 chose the arrangement, and but for magnetic metals and some other magnets set the film's thinning and inner displacements and each slab's far face, which DFT holds as they are. r²SCAN+rVV10 in our DFT code (PAW, 480 eV, dipole correction) relaxed up to 6 Å on each side of the interface, and the same atoms of each slab alone, for up to three pairs of endings. The values are those of the pair with the highest work of separation less the cost of its two cuts, which is the potential's less what the bare slabs gain in DFT. Band edges are those of the unstrained bulk crystals in HSE06, plus any spin–orbit shift from r²SCAN in VASP, lined up by the atoms' potentials in each slab's middle, and followed to the interface along any field there.", "check_against_measurements": {"summary": "The valence offsets were compared with published measurements on 103 pairs, whatever face was measured, and the conduction offsets on 40, many of them derived from measured gaps. They were 0.91 and 0.93 eV off (root mean square). Half of the valence offsets were within 0.38 eV, but 19 missed by over 1 eV, and the worst by 3.9 eV. Sorted afterwards, those with a face that is said to be made neutral by a partly filled plane, or with a warning of a field, did no better than predicting no change, and those with a gap of over 6 eV were about 1.2 eV off. The work and the dipole are unchecked. About a fifth of the library was added after this comparison: most of its magnets, ordered alloys and semimetals, every crystal of over 24 atoms, and those with Pr, Nd or a noble gas.", "properties": {"valence offset": {"bar": "missed, with a mean error in a change of 0.92 eV, against a bar of 0.35 and 1.76 for predicting no change", "least_change_taken_as_resolved": "0.95 eV"}, "conduction offset": {"bar": "missed, with a mean error in a change of 0.70 eV, against a bar of 0.35 and 1.42 for predicting no change", "least_change_taken_as_resolved": "0.95 eV"}}}, "warnings": ["Nothing tests whether the two crystals would react, or whether this interface could be grown. Other faces, endings or oxygen contents can give very different values."], "caution": "Some of these results are doubtful; see the notes after them.", "substrate": {"formula": "Ga2Te5", "space_group": "I4/m", "lattice_lengths_A": [8.016, 8.016, 6.861], "face": "(100)", "cells_in_the_ending": 1, "outer_planes_before_relaxing": "Te₂, Ga₂Te at 1.5 Å, Te₂ at 2.9 Å", "hse06_gap_eV": 1.5, "r2scan_rvv10_gap_without_spin_orbit_coupling_eV": 1.18, "spin_orbit_coupling_included": true, "bare_ionisation_energy_eV": 5.89, "bare_electron_affinity_eV": 4.39}, "film": {"formula": "CuI", "space_group": "P6_3mc", "lattice_lengths_A": [4.216, 4.216, 6.964], "face": "(10-10)", "cells_in_the_ending": 1, "outer_planes_before_relaxing": "CuI, CuI at 1.2 Å", "note": "The lattice lengths are the unstrained crystal's, and the bare levels the strained film's.", "hse06_gap_eV": 2.59, "r2scan_rvv10_gap_without_spin_orbit_coupling_eV": 1.72, "spin_orbit_coupling_included": true, "bare_ionisation_energy_eV": 5.58, "bare_electron_affinity_eV": 2.99}, "fit": "2 cells of CuI(10-10) on 1 of Ga₂Te₅(100), with [0001] along [001], in 55.0 Å² and 82 atoms; the film is strained by −1.5% and −4.9% in the plane and +3.7% along its normal", "values": {"valence_offset_eV": 0.65, "conduction_offset_eV": 1.75, "work_of_separation_J_per_m2": 0.18, "shortest_distance_across_A": 2.53, "interface_dipole_eV": 0.34, "alignment": "staggered (type II), with the lower conduction edge in Ga₂Te₅ and the higher valence edge in CuI"}, "standard_errors": {}, "definitions": {"valence_offset_eV": "The film's valence edge less the substrate's.", "conduction_offset_eV": "The film's conduction edge less the substrate's.", "work_of_separation_J_per_m2": "The energy to part the interface into two relaxed slabs, with the film still strained.", "shortest_distance_across_A": "The shortest distance between an atom of the substrate and one of the film.", "interface_dipole_eV": "How far joining raises the film's levels against the substrate's, from where a common vacuum level puts them."}, "search": ["the learned potential PET-MAD, with D3's dispersion, relaxed 32 placings, and has a work of separation of 0.19 J/m² for this one", "Ga₂Te₅ ends, before relaxing and in one cell of its face, in Te₂, Ga₂Te at 1.5 Å, Te₂ at 2.9 Å", "CuI ends, before relaxing and in one cell of its face, in CuI, CuI at 1.2 Å"], "other_endings": [], "bonding": "shortest distance across 2.53 Å (Cu–Te, the film's atom first); contacts within 1.17 times their covalent radii and 0.7 Å of both atoms' shortest: Cu–Te 1.8 per nm² at 2.53 Å", "structure": {"cell_A": [[6.861, 0.0, 0.0], [0.0, 8.016, 0.0], [0.0, 0.0, 56.0]], "symbols": "Te Te Ga Ga Te Te Te Te Te Ga Ga Te Te Te Te Te Ga Ga Te Te Te Te Te Ga Ga Te Te Te Te Te Ga Ga Te Te Te Te Te Ga Ga Te Te Te Cu I Cu I Cu I Cu I Cu I Cu I Cu I Cu I Cu I Cu I Cu I Cu I Cu I Cu I Cu I Cu I Cu I Cu I Cu I Cu I", "substrate_atoms": 42, "positions_from_the_learned_potential_A": [[3.43, 1.29, 7.03], [6.86, 6.47, 6.95], [1.67, 7.83, 8.36], [5.19, 7.83, 8.36], [3.43, 3.82, 8.63], [6.86, 1.38, 9.74], [3.43, 6.61, 9.95], [6.86, 5.33, 10.91], [3.43, 2.45, 11.05], [5.15, 4.01, 12.39], [1.72, 4.01, 12.39], [0.0, 0.0, 12.39], [3.43, 5.49, 13.76], [0.0, 2.64, 13.88], [3.43, 1.36, 14.92], [0.0, 6.53, 15.04], [1.72, 0.0, 16.4], [5.15, 0.0, 16.4], [3.43, 4.01, 16.4], [0.0, 1.48, 17.77], [3.43, 6.65, 17.89], [0.0, 5.37, 18.92], [3.43, 2.52, 19.05], [5.15, 4.01, 20.41], [1.72, 4.01, 20.41], [0.0, 0.0, 20.41], [3.43, 5.49, 21.77], [0.0, 2.64, 21.89], [3.43, 1.36, 22.93], [0.0, 6.53, 23.05], [1.72, 0.0, 24.42], [5.15, 0.0, 24.42], [3.43, 4.01, 24.42], [6.86, 1.57, 25.74], [3.43, 6.7, 25.92], [0.03, 5.44, 26.83], [3.42, 2.64, 27.11], [5.12, 4.22, 28.38], [1.75, 4.22, 28.44], [0.0, 0.25, 28.19], [3.47, 5.62, 29.87], [6.83, 2.75, 29.72], [6.52, 2.48, 47.58], [4.4, 2.47, 49.05], [5.06, 4.48, 47.58], [1.24, 4.48, 47.64], [6.67, 4.5, 45.54], [4.12, 4.49, 45.14], [3.15, 2.48, 43.92], [0.6, 2.49, 43.89], [6.59, 6.5, 41.47], [4.03, 6.49, 41.5], [3.15, 4.49, 40.14], [0.6, 4.49, 40.1], [6.59, 4.49, 37.68], [4.03, 4.49, 37.71], [3.25, 2.43, 36.14], [0.67, 2.48, 36.38], [6.63, 6.59, 33.98], [4.06, 6.66, 33.95], [3.23, 4.74, 32.24], [0.69, 4.57, 32.71], [6.52, 6.48, 47.58], [4.4, 6.48, 49.05], [5.06, 0.47, 47.58], [1.24, 0.47, 47.64], [6.67, 0.49, 45.54], [4.12, 0.48, 45.14], [3.15, 6.49, 43.92], [0.6, 6.5, 43.89], [6.59, 2.49, 41.47], [4.03, 2.49, 41.5], [3.15, 0.48, 40.14], [0.6, 0.49, 40.1], [6.59, 0.48, 37.68], [4.03, 0.48, 37.71], [3.18, 6.49, 36.32], [0.62, 6.5, 36.39], [0.11, 2.39, 33.88], [4.27, 2.81, 33.81], [2.73, 0.85, 33.77], [0.67, 0.4, 32.44]], "relaxed_positions_A": [[3.43, 1.29, 7.03], [6.86, 6.47, 6.95], [1.67, 7.83, 8.36], [5.19, 7.83, 8.36], [3.43, 3.82, 8.63], [6.86, 1.38, 9.74], [3.43, 6.61, 9.95], [6.86, 5.33, 10.91], [3.43, 2.45, 11.05], [5.15, 4.01, 12.39], [1.72, 4.01, 12.39], [0.0, 0.0, 12.39], [3.43, 5.49, 13.76], [0.0, 2.64, 13.88], [3.43, 1.36, 14.92], [0.0, 6.53, 15.04], [1.72, 0.0, 16.4], [5.15, 0.0, 16.4], [3.43, 4.01, 16.4], [0.0, 1.48, 17.77], [3.43, 6.65, 17.89], [0.0, 5.37, 18.92], [3.43, 2.52, 19.05], [5.15, 4.01, 20.41], [1.72, 4.01, 20.41], [0.0, 0.0, 20.41], [3.43, 5.49, 21.77], [0.0, 2.64, 21.89], [3.43, 1.36, 22.93], [0.0, 6.53, 23.05], [1.72, 0.0, 24.42], [5.15, 0.0, 24.42], [3.43, 4.01, 24.42], [6.86, 1.57, 25.74], [3.43, 6.69, 25.92], [0.03, 5.42, 26.81], [3.42, 2.65, 27.08], [5.12, 4.23, 28.38], [1.75, 4.22, 28.45], [0.01, 0.3, 28.2], [3.47, 5.61, 29.9], [6.82, 2.74, 29.74], [6.54, 2.46, 47.56], [4.42, 2.46, 49.03], [5.07, 4.46, 47.55], [1.26, 4.47, 47.62], [6.68, 4.48, 45.51], [4.14, 4.48, 45.12], [3.17, 2.47, 43.9], [0.61, 2.48, 43.86], [6.6, 6.48, 41.44], [4.04, 6.48, 41.48], [3.17, 4.48, 40.11], [0.61, 4.48, 40.08], [6.6, 4.48, 37.66], [4.04, 4.48, 37.69], [3.25, 2.42, 36.14], [0.67, 2.47, 36.34], [6.64, 6.58, 33.98], [4.08, 6.64, 33.94], [3.21, 4.75, 32.27], [0.67, 4.58, 32.65], [6.54, 6.47, 47.56], [4.42, 6.47, 49.03], [5.07, 0.46, 47.55], [1.26, 0.46, 47.62], [6.68, 0.48, 45.51], [4.14, 0.47, 45.12], [3.17, 6.48, 43.9], [0.61, 6.49, 43.86], [6.6, 2.48, 41.44], [4.04, 2.47, 41.48], [3.17, 0.47, 40.11], [0.61, 0.47, 40.08], [6.6, 0.47, 37.66], [4.04, 0.47, 37.69], [3.19, 6.48, 36.32], [0.64, 6.49, 36.37], [0.05, 2.41, 33.86], [4.26, 2.81, 33.78], [2.76, 0.83, 33.81], [0.69, 0.4, 32.45]], "largest_force_eV_per_A": 0.032}, "notes_on_the_results": {"warnings": ["The joined cell has rearranged, moving an atom of Cu in CuI by 1.4 Å, and another search could end elsewhere.", "Alone, the slab of CuI has rearranged, moving an atom of Cu by 1.9 Å. Its bare levels are that slab's, and the work is measured against it."]}, "run_times": ["structure search with the learned potential PET-MAD and D3 (82 atoms): 156 s on 16 vCPUs (AMD EPYC).", "r²SCAN+rVV10 potentials and edges of a bulk crystal in our DFT code, 2 runs (4 to 7 atoms): 6 to 7 s each on 16 vCPUs (AMD EPYC, Intel Xeon).", "HSE06 band edges of a bulk crystal in our DFT code, 2 runs (4 to 7 atoms): 8 s each on 16 vCPUs (AMD EPYC).", "r²SCAN+rVV10 relaxation of a slab in our DFT code, 3 runs (40 to 82 atoms): 35 to 129 s each on 16 vCPUs (AMD EPYC, Intel Xeon).", "r²SCAN+rVV10 single point of a slab in our DFT code, 3 runs (40 to 82 atoms): 34 to 196 s each on 16 vCPUs (AMD EPYC)."]}